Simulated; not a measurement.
{"subject": "Segregation of Pd to the Σ5 (001) twist boundary of Mo (bcc)", "series": ["Guests at the Σ5 (001) twist boundary of Mo (bcc), in which the guest changes", "Pd at the grain boundaries of Mo (bcc), in which the boundary changes", "Pd at the Σ5 (001) twist boundary of bcc metals, in which the host changes"], "method": "Plane-wave PAW r²SCAN, at a cutoff of 450 eV, with no spin–orbit coupling, zero-point energy or entropy. The periodic cell has 164 sites and one guest for every 0.99 nm² of the boundary, 10.0 Å from its images. Its size is fixed, and its second boundary, whose atoms are held, is 13.1 Å away. The learned potential PET-MAD proposed forms at the boundary from 29 starts. r²SCAN relaxed 8 of those forms, mostly the likeliest to be lowest. The perfect crystal, in a cell of 128 sites, was searched likewise. The starts had the guest both on sites and in holes, and an atom that it replaces goes to the perfect crystal. The boundary has more symmetry than the whole cell, so some of the forms that were relaxed may be near copies. Only the lowest of any that match is listed. A guest beside a vacancy wasn't tried, and a large one may lie lower there. Relaxations ran to 0.015 eV/Å, looser than the program's default, on 4 k-points with a Gaussian smearing of 0.25 eV. Each energy is a single point on 22 k-points, at a smearing of 0.15 eV, with a search for lower electronic states, extrapolated to no smearing. In those the program solves a few k-points and interpolates to the rest, which isn't its default, and the search's trials take a coarser mesh. The other cells' meshes are about as dense. The other methods are such single points on r²SCAN's lowest structures, scaled to their own volume of Mo: PBEsol (360 eV, lengths × 0.9932) and RPBE (360 eV, lengths × 1.008). Neighbours are an element's atoms up to 1.25 times as far as its nearest. A segregation energy is a form's energy less that of the guest's lowest form in the perfect crystal, so a negative one means that the boundary binds it. Whether the guest would dissolve or precipitate isn't tested.", "known_errors": "In our tests on 14 cases in metals, twice the area moved the lowest segregation energy by 0.04 eV on average (6% of the mean size, and at most 0.20 eV), and the change in the work of separation by 0.05 eV on average (5% of the mean size, and at most 0.39 eV). Harder searches on other potentials found a form over 0.05 eV lower, in the bulk or at the boundary, in none of 40 random cases, and on the faces in 1 of 40.", "lab_check": "This sort missed its lab check, of segregation energies in metals. Differences between guests' enthalpies in one metal were off by 0.43 eV, or 139% of their measured size. The median of three of our higher-energy boundaries stood for a polycrystal. Ours is the lowest site's energy at 0 K, while a measurement is made hot, and averages over many sites.", "clean_boundary": {"method": "r²SCAN", "crystal": "bcc", "sigma": 5, "disorientation_deg": 36.87, "energy_J_m2": 2.285, "excess_volume_A": 0.18, "work_of_separation_J_m2": 4.71, "roomiest_hole_radius_A": 2.09, "roomiest_hole_radius_in_the_bulk_A": 1.76, "repeat_in_coincidence_cells": 1, "found_by": "A search of 1,030 trials on interatomic potentials, ranked by the learned PET-MAD, varied the grains' slide, the boundary's number of atoms and its repeat, at the crystal's composition. r²SCAN relaxed the lowest candidates, and this is the lowest of those that ended soundly, or the simplest that ties with it. Another form lies within 3% of its energy."}, "in_the_perfect_crystal": [{"form": "in place of Mo", "r²SCAN": {"site_without_the_guest": {"neighbours": "14 Mo at a mean 2.91 Å", "Voronoi_volume_A3": 15.6}, "guest_to_neighbours_A": {"Mo": [2.78, 2.78, 2.78, 2.78, 2.78, 2.78, 2.78, 2.78, 3.1, 3.1, 3.1, 3.1, 3.1, 3.11]}, "guest_Voronoi_volume_A3": 16.1, "largest_move_of_the_host_A": 0.05, "guest_Bader_charge_e": -0.88}}], "at_the_boundary": [{"form": "in place of Mo, 1.9 Å from the plane", "r²SCAN": {"site_without_the_guest": {"neighbours": "11 Mo at a mean 2.83 Å", "Voronoi_volume_A3": 15.9}, "guest_to_neighbours_A": {"Mo": [2.53, 2.65, 2.71, 2.72, 2.81, 2.91, 2.91, 2.95, 3.03, 3.04, 3.09, 3.1]}, "guest_Voronoi_volume_A3": 16.5, "largest_move_of_the_host_A": 0.33, "guest_Bader_charge_e": -0.92, "segregation_energy_eV": -1.28}}, {"form": "in place of Mo, 0.4 Å from the plane", "r²SCAN": {"site_without_the_guest": {"neighbours": "10 Mo at a mean 2.78 Å", "Voronoi_volume_A3": 15.8}, "guest_to_neighbours_A": {"Mo": [2.53, 2.61, 2.7, 2.71, 2.74, 2.76, 2.87, 2.94, 2.97, 3.0]}, "guest_Voronoi_volume_A3": 16.0, "largest_move_of_the_host_A": 0.2, "guest_Bader_charge_e": -0.97, "segregation_energy_eV": -1.2}}, {"form": "in place of Mo, 1.7 Å from the plane", "r²SCAN": {"site_without_the_guest": {"neighbours": "9 Mo at a mean 2.83 Å", "Voronoi_volume_A3": 17.0}, "guest_off_that_site_A": 0.52, "guest_to_neighbours_A": {"Mo": [2.65, 2.65, 2.68, 2.8, 2.82, 2.83, 2.86, 2.96, 2.98, 3.11, 3.12]}, "guest_Voronoi_volume_A3": 17.0, "largest_move_of_the_host_A": 0.1, "guest_Bader_charge_e": -0.8, "segregation_energy_eV": -1.06}}, {"form": "in place of Mo, on the plane (the roomiest site)", "r²SCAN": {"site_without_the_guest": {"neighbours": "12 Mo at a mean 2.93 Å", "Voronoi_volume_A3": 17.3}, "guest_to_neighbours_A": {"Mo": [2.67, 2.67, 2.85, 2.85, 2.85, 2.86, 2.86, 2.86, 3.01, 3.02, 3.22, 3.23]}, "guest_Voronoi_volume_A3": 17.2, "largest_move_of_the_host_A": 0.21, "guest_Bader_charge_e": -0.79, "segregation_energy_eV": -1.05}}, {"form": "in place of Mo, 1.9 Å from the plane (the tightest site)", "r²SCAN": {"site_without_the_guest": {"neighbours": "13 Mo at a mean 2.87 Å", "Voronoi_volume_A3": 15.3}, "guest_to_neighbours_A": {"Mo": [2.7, 2.7, 2.71, 2.71, 2.74, 2.74, 2.76, 2.77, 2.98, 2.99, 3.0, 3.28, 3.29]}, "guest_Voronoi_volume_A3": 15.6, "largest_move_of_the_host_A": 0.21, "guest_Bader_charge_e": -0.95, "segregation_energy_eV": -0.82}}], "lowest_form": {"segregation_energy_eV": {"r²SCAN": -1.28, "PBEsol": -1.17, "RPBE": -1.15}, "agreement": "The methods agree on the sign. In r²SCAN, PBEsol and RPBE the boundary binds the guest. They span 0.13 eV, or 10% of the largest."}, "cohesion": {"method": "The cell is parted at the weakest cut that was found for the clean boundary (others may be as weak) by 13 Å of vacuum, with a dipole correction, and relaxed. The change in the work of separation is the guest's energy on the faces less that in its lowest form at the boundary (Rice and Wang's measure), so a positive one strengthens it and a negative one embrittles it. This is ideal brittle parting, with no plasticity, and it matters only as far as the guest gathers there. r²SCAN relaxed 4 of the potential's forms on the faces.", "lab_check": "This sort passed its lab check, of the sign of a guest's effect on cohesion in metals. Most of those measurements are loose, and the size of the change is unchecked.", "doubts": ["Some of these results are doubtful; see the notes after them."], "with_the_guest_in_its_lowest_form_on_or_just_under_either_face": {"form": "in place of Mo, in the outermost plane of a face", "r²SCAN": {"site_without_the_guest": {"neighbours": "5 Mo at a mean 2.68 Å"}, "guest_to_neighbours_A": {"Mo": [2.69, 2.7, 2.7, 2.72, 3.03, 3.03, 3.06, 3.13, 3.23]}, "largest_move_of_the_host_A": 0.39, "guest_Bader_charge_e": -0.76, "change_in_work_function_eV": -0.17, "segregation_energy_eV": -2.13}, "change_in_work_of_separation_eV_per_guest": {"r²SCAN": -0.85, "PBEsol": -0.97, "RPBE": -0.98}, "at_this_coverage": {"r²SCAN": {"J_m2": -0.14, "percent_of_the_clean_work": -2.9}}, "agreement": "The methods agree on the sign. In r²SCAN, PBEsol and RPBE it lowers the work of separation of the boundary. They span 0.13 eV, or 13% of the largest."}, "with_the_guest_left_where_that_cut_finds_it": {"form": "in place of Mo, in the outermost plane of a face", "r²SCAN": {"site_without_the_guest": {"neighbours": "7 Mo at a mean 2.80 Å"}, "guest_to_neighbours_A": {"Mo": [2.69, 2.7, 2.7, 2.71, 3.04, 3.04, 3.05, 3.11, 3.21]}, "largest_move_of_the_host_A": 0.33, "guest_Bader_charge_e": -0.76, "change_in_work_function_eV": -0.17, "segregation_energy_eV": -2.1}, "change_in_work_of_separation_eV_per_guest": {"r²SCAN": -0.82, "PBEsol": -0.96, "RPBE": -0.96}, "at_this_coverage": {"r²SCAN": {"J_m2": -0.13, "percent_of_the_clean_work": -2.8}}, "agreement": "The methods agree on the sign. In r²SCAN, PBEsol and RPBE it lowers the work of this parting, which isn't the easiest. They span 0.14 eV, or 15% of the largest."}, "notes_on_the_results": {"doubts": ["The host's moves on the faces count from a stored cell, which moves by up to 0.5 Å with no guest."]}}, "structure": {"about": "The lowest form at the boundary, relaxed in r²SCAN, in Å, from the guest outwards. The boundary is normal to z.", "cell": [[9.964, 0.0, 0.0], [0.0, 9.964, 0.0], [-1.984, 1.984, 26.197]], "atoms": "Pd 0.00 0.00 0.00; Mo 0.78 0.45 2.36; Mo -1.94 -0.96 -1.53; Mo 1.13 -1.96 -1.50; Mo -0.88 2.11 -1.47; Mo 2.12 1.05 -1.52; Mo -0.77 -2.81 0.02; Mo -0.96 2.29 1.52; Mo 2.83 -0.79 0.21; Mo -2.85 1.04 -0.03; Mo 0.09 0.05 -3.04; Mo -2.21 -0.40 2.12; Mo 1.25 2.83 0.20; Mo 1.31 -2.50 2.05; Mo -0.42 -1.46 3.82; Mo -3.67 -2.11 0.22; Mo -0.90 -2.94 -3.06; Mo 3.31 1.60 2.30; Mo -2.89 1.04 -3.08; Mo -1.49 1.46 3.87; Mo -1.61 -3.40 2.29; Mo 3.08 -0.95 -3.02; Mo 1.10 3.03 -3.02; Mo 2.09 -3.95 -0.03; Mo 2.68 -0.58 3.65; Mo -2.08 4.21 0.22; Mo 4.20 2.11 0.00; Mo 1.42 2.65 3.65; Mo -3.81 2.57 1.94; Mo 0.15 4.76 1.51; Mo 4.05 -2.68 1.51; Mo -4.87 -0.21 1.49; Mo -1.90 -0.94 -4.63; Mo -2.88 -3.93 -1.49; Mo -3.86 3.03 -1.49; Mo -0.90 2.04 -4.62; Mo 1.09 -1.95 -4.63; Mo 0.09 -4.96 -1.45; Mo 2.08 1.04 -4.62; Mo 4.09 -2.89 -1.46; Mo 5.06 0.00 -1.44; Mo 3.07 4.03 -1.49; Mo -3.90 -1.96 -3.02; Mo 0.60 0.54 5.34; Mo -1.90 4.05 -3.02; Mo 2.09 -3.95 -3.08; Mo 4.09 2.04 -3.07; Mo -3.52 -2.32 3.65; Mo 2.99 4.49 1.92; Mo 0.64 -4.36 3.85; Mo -4.38 0.63 3.86; Mo -2.41 -0.47 5.36; Mo 1.57 -2.43 5.34; Mo -2.27 4.39 3.66; Mo 0.09 0.04 -6.21; Mo 3.52 -3.54 3.85; Mo -0.42 3.53 5.34; Mo -1.45 -3.44 5.32; Mo -4.16 -4.51 2.31; Mo 3.53 1.54 5.33; Mo -2.90 -3.93 -4.62; Mo 0.10 -4.94 -4.61; Mo -3.89 3.04 -4.62; Mo 4.08 -2.94 -4.62; Mo -3.42 2.55 5.34; Mo 5.08 0.04 -4.61; Mo 3.08 4.03 -4.63; Mo -0.91 -2.94 -6.19; Mo 4.55 3.53 3.86; Mo -2.90 1.06 -6.23; Mo 1.09 3.04 -6.17; Mo 3.08 -0.95 -6.18; Mo 4.98 4.96 -0.01; Mo -0.42 -1.46 6.92; Mo 4.57 -1.45 5.33; Mo -1.41 1.53 6.93; Mo 2.58 -0.46 6.88; Mo 2.58 4.51 5.34; Mo 1.57 2.54 6.87; Mo -3.89 -1.95 -6.17; Mo -1.90 4.03 -6.18; Mo 2.08 -3.93 -6.23; Mo 4.07 2.04 -6.18; Mo 5.07 -4.93 -3.07; Mo -3.42 -2.44 6.87; Mo -1.90 -0.91 -7.78; Mo 1.08 -1.94 -7.76; Mo -0.91 2.00 -7.77; Mo 2.06 1.05 -7.76; Mo -4.37 -4.44 5.33; Mo -4.40 0.54 6.92; Mo 0.58 -4.44 6.91; Mo 3.57 -3.45 6.92; Mo 0.58 0.54 8.48; Mo -2.40 4.53 6.88; Mo -2.40 -0.46 8.49; Mo 1.58 -2.45 8.48; Mo -2.92 -3.93 -7.76; Mo -0.41 3.53 8.48; Mo 0.11 -4.94 -7.75; Mo -3.90 3.04 -7.76; Mo -1.41 -3.44 8.47; Mo 4.07 -2.98 -7.77; Mo 5.09 0.05 -7.75; Mo 3.08 4.07 -7.77; Mo 3.57 1.54 8.47; Mo 5.07 -4.94 -6.23; Mo 0.24 -0.10 -9.44; Mo -5.40 3.53 6.93; Mo -3.41 2.54 8.48; Mo 1.08 3.04 -9.22; Mo -1.01 -3.00 -9.25; Mo 3.18 -0.88 -9.25; Mo 2.58 4.52 8.49; Mo -3.05 1.20 -9.44; Mo -5.40 -1.45 8.47; Mo -0.40 -1.46 10.08; Mo -3.90 -1.94 -9.22; Mo 3.97 1.98 -9.25; Mo -1.80 4.10 -9.25; Mo -1.42 1.54 10.08; Mo 1.93 -3.78 -9.44; Mo 2.58 -0.45 10.03; Mo 1.58 2.53 10.02; Mo -3.40 -2.45 10.02; Mo -0.85 1.80 -10.78; Mo -4.40 0.54 10.04; Mo -1.97 -0.70 -10.78; Mo -4.40 5.52 8.48; Mo 3.56 -3.44 10.08; Mo -2.40 4.53 10.03; Mo 2.00 1.47 -11.17; Mo 0.58 5.52 10.04; Mo 0.55 0.53 11.63; Mo -0.17 -2.50 -11.56; Mo 2.33 -1.39 -11.56; Mo -2.36 -0.45 11.63; Mo 5.22 -5.08 -9.44; Mo -5.38 3.53 10.08; Mo 4.13 -3.19 -10.78; Mo 1.58 -2.45 11.62; Mo -2.98 -3.52 -11.17; Mo -0.41 3.51 11.62; Mo -1.41 -3.43 11.61; Mo 3.57 1.56 11.61; Mo 5.14 -0.37 -11.17; Mo -3.40 2.53 11.62; Mo 0.16 -5.35 -11.17; Mo -2.65 3.60 -11.56; Mo 3.01 -5.68 -10.78; Mo 2.62 4.53 11.63; Mo 4.81 2.48 -11.56; Mo -5.39 -1.47 11.61; Mo 0.43 -0.30 -12.90; Mo -0.35 2.65 -13.09; Mo -3.25 1.39 -12.90; Mo -2.47 -1.55 -13.09; Mo 1.59 2.53 13.08; Mo 1.73 -3.59 -12.90; Mo -4.43 5.52 11.63; Mo -3.39 -2.45 13.08; Mo 2.51 3.43 -13.09; Mo 4.63 -2.34 -13.09; Mo 5.41 -5.28 -12.90"}, "run_times": ["relaxations with the learned potential PET-MAD, which propose the guest's sites, 3 runs (128 to 164 atoms): 104 to 183 s each on 16 vCPUs (AMD EPYC, Intel Xeon).", "r²SCAN relaxation, 4 runs (128 to 129 atoms): 177 to 346 s each on 8 vCPUs (AMD EPYC).", "r²SCAN single point, with a search for lower electronic states, in the DFT code, 3 runs (128 to 164 atoms): 340 to 1,461 s each on 16 vCPUs (AMD EPYC, Intel Xeon).", "PBEsol stresses of the perfect crystal, for its lattice, in the DFT code (1 atoms): 5 s on 16 vCPUs (AMD EPYC).", "PBEsol single point, with a search for lower electronic states, in the DFT code (128 atoms): 266 s on 16 vCPUs (Intel Xeon).", "PBEsol single point, with a search for lower electronic states, in the DFT code (128 atoms): 25 s on one H200.", "RPBE stresses of the perfect crystal, for its lattice, in the DFT code (1 atoms): 4 s on 16 vCPUs (AMD EPYC).", "RPBE single point, with a search for lower electronic states, in the DFT code (128 atoms): 172 s on 16 vCPUs (AMD EPYC).", "RPBE single point, with a search for lower electronic states, in the DFT code (128 atoms): 15 s on one H200.", "r²SCAN relaxation, 10 runs (164 atoms): 295 to 1,037 s each on 16 vCPUs (AMD EPYC, AMD EPYC 9755, Intel Xeon).", "r²SCAN single point, with a search for lower electronic states, in the DFT code, 10 runs (164 atoms): 43 to 86 s each on one H100.", "PBEsol single point, with a search for lower electronic states, in the DFT code, 5 runs (164 atoms): 26 to 44 s each on one H100.", "RPBE single point, with a search for lower electronic states, in the DFT code, 5 runs (164 atoms): 26 to 46 s each on one H100.", "r²SCAN relaxation (164 atoms): 37 s on one H200.", "r²SCAN relaxation, 5 runs (164 atoms): 26 to 44 s each on one H100.", "r²SCAN single point, with a search for lower electronic states, in the DFT code (164 atoms): 82 s on one H200."]}